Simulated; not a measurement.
{"material": "amorphous Si₈₆Sr₁₄ oxide", "family": "silicate, aluminate and oxynitride glasses", "design": {"Al": 0, "Mg": 0, "Sr": 14, "La": 0, "Y": 0, "Sc": 0, "Ta": 0, "Ti": 0, "nitrogen": 0}, "nominal_atomic_percent": {"Si": 30.07, "Sr": 4.89, "O": 65.03}, "method": "One small cell of this glass, which a learned potential quenched from the melt. r²SCAN in the DFT code relaxed the atoms without spin, in a cell whose volume the potential had set, and HSE06 was run on the result. A gap lies between a cell's highest filled and lowest empty levels at Γ, so tail and defect states count. The formation energy is from the elements' crystals and O₂ and N₂ molecules, with no correction. The quench is many orders of magnitude faster than any real melt's, and the glass has no hydrogen or pores, so a deposited film may be denser or lighter. This composition may crystallise or unmix when it is really melted.", "check_against_measurements": "None of these values has been checked against measurements.", "atoms_in_the_cell": {"O": 52, "Si": 24, "Sr": 4}, "shows_crystalline_order": false, "formation_energy_ev_per_atom": -2.972, "r2scan_gap_ev": 4.714, "hse06_gap_ev": 5.788, "relaxation": {"converged": true, "steps": 9, "energy_change_ev": -0.114, "largest_force_left_ev_per_angstrom": 0.05}, "structure_from_the_learned_potential": {"cubic_cell_side_angstrom": 10.666, "positions_angstrom": {"O": [[0.34, 6.574, 4.741], [1.271, 2.139, 7.014], [2.746, 3.983, 8.276], [10.347, 0.396, 10.499], [0.038, 7.851, 7.261], [3.059, 5.242, 10.569], [6.642, 4.875, 1.315], [0.512, 7.31, 9.907], [7.538, 9.72, 8.736], [3.316, 10.468, 6.377], [7.434, 9.414, 6.003], [9.9, 9.099, 5.079], [3.732, 6.623, 8.449], [9.175, 2.442, 9.176], [6.02, 7.702, 9.327], [10.024, 5.51, 8.256], [5.636, 9.602, 2.006], [7.958, 9.111, 3.281], [6.591, 7.181, 2.461], [1.771, 8.614, 5.45], [9.837, 2.799, 0.826], [3.969, 9.408, 4.067], [1.722, 2.581, 3.042], [6.779, 2.727, 8.142], [8.312, 0.891, 7.175], [7.527, 5.128, 8.221], [7.613, 8.74, 0.563], [3.396, 1.34, 8.473], [1.876, 0.27, 4.191], [8.43, 0.678, 4.592], [9.674, 3.301, 3.441], [7.724, 1.918, 2.428], [3.996, 9.344, 8.666], [5.141, 4.537, 9.088], [3.841, 7.774, 0.128], [8.707, 7.469, 9.194], [5.98, 0.485, 4.016], [9.844, 6.337, 1.37], [5.664, 0.241, 7.388], [4.02, 3.773, 4.519], [5.668, 4.52, 6.451], [6.678, 2.833, 4.768], [1.706, 0.277, 1.549], [9.995, 0.698, 2.401], [6.112, 5.222, 3.913], [4.207, 6.005, 2.147], [9.003, 3.465, 6.816], [0.054, 8.895, 1.346], [1.778, 6.845, 1.55], [3.903, 0.922, 2.561], [8.605, 6.013, 5.949], [1.178, 2.42, 9.648]], "Si": [[5.521, 4.027, 4.892], [10.391, 1.984, 10.15], [6.19, 4.226, 7.927], [5.844, 5.729, 2.372], [10.21, 7.114, 8.609], [7.173, 1.552, 3.931], [0.293, 7.912, 5.609], [2.726, 9.82, 5.046], [0.321, 7.34, 0.895], [8.828, 5.095, 7.172], [4.849, 10.432, 3.143], [2.146, 2.438, 8.28], [2.308, 1.132, 2.811], [7.182, 10.366, 7.306], [4.397, 7.896, 9.259], [3.613, 5.082, 9.045], [3.235, 6.496, 0.914], [4.088, 0.046, 7.759], [7.454, 8.408, 9.644], [8.32, 2.354, 7.814], [9.351, 2.234, 2.301], [6.966, 8.681, 2.054], [8.432, 9.685, 4.727], [0.185, 10.495, 1.29]], "Sr": [[8.882, 5.715, 3.653], [2.1, 4.848, 3.705], [8.51, 4.918, 10.576], [0.043, 1.818, 5.136]]}}, "structure_relaxed_by_dft": {"cubic_cell_side_angstrom": 10.666, "positions_angstrom": {"O": [[0.35, 6.515, 4.742], [1.257, 2.2, 7.015], [2.725, 4.033, 8.258], [10.422, 0.372, 10.485], [0.049, 7.845, 7.239], [3.081, 5.254, 10.575], [6.59, 4.831, 1.348], [0.514, 7.315, 9.891], [7.469, 9.807, 8.737], [3.215, 10.422, 6.439], [7.424, 9.43, 6.011], [9.863, 9.024, 5.043], [3.747, 6.653, 8.476], [9.237, 2.356, 9.121], [6.035, 7.731, 9.356], [9.98, 5.551, 8.275], [5.613, 9.623, 2.014], [7.918, 9.078, 3.289], [6.536, 7.183, 2.376], [1.759, 8.569, 5.387], [9.833, 2.77, 0.8], [4.003, 9.424, 4.119], [1.696, 2.548, 3.061], [6.798, 2.74, 8.225], [8.245, 0.935, 7.118], [7.498, 5.159, 8.252], [7.61, 8.795, 0.567], [3.389, 1.381, 8.46], [1.896, 0.258, 4.205], [8.477, 0.656, 4.56], [9.661, 3.259, 3.418], [7.737, 1.869, 2.386], [4.017, 9.376, 8.713], [5.124, 4.53, 9.084], [3.878, 7.77, 0.164], [8.717, 7.586, 9.173], [6.013, 0.492, 4.041], [9.826, 6.335, 1.357], [5.605, 0.267, 7.324], [4.084, 3.683, 4.505], [5.696, 4.451, 6.449], [6.767, 2.856, 4.71], [1.756, 0.24, 1.56], [10.043, 0.684, 2.376], [6.112, 5.25, 3.933], [4.171, 5.978, 2.182], [8.956, 3.517, 6.832], [0.057, 8.876, 1.341], [1.771, 6.836, 1.534], [3.921, 0.955, 2.619], [8.571, 6.051, 5.96], [1.206, 2.436, 9.663]], "Si": [[5.567, 4.001, 4.874], [10.422, 1.957, 10.14], [6.193, 4.223, 7.942], [5.819, 5.718, 2.389], [10.201, 7.148, 8.599], [7.219, 1.543, 3.901], [0.29, 7.868, 5.582], [2.717, 9.797, 5.055], [0.31, 7.323, 0.878], [8.786, 5.143, 7.192], [4.859, 10.447, 3.179], [2.136, 2.48, 8.278], [2.32, 1.123, 2.822], [7.13, 10.412, 7.279], [4.411, 7.92, 9.292], [3.614, 5.106, 9.05], [3.242, 6.498, 0.932], [4.047, 0.061, 7.773], [7.45, 8.483, 9.642], [8.317, 2.375, 7.807], [9.359, 2.192, 2.275], [6.932, 8.69, 2.046], [8.414, 9.667, 4.723], [0.232, 10.473, 1.278]], "Sr": [[8.897, 5.661, 3.682], [2.199, 4.801, 3.726], [8.441, 4.883, 10.622], [0.102, 1.801, 5.103]]}}, "run_times": ["a learned potential's quench at 7 K/ps in LAMMPS, 4 melts to a run, 4 runs (398 to 400 atoms): 2,591 to 3,903 s each on 4 vCPUs (AMD EPYC, Intel Xeon).", "a learned potential's quench of 6 small cells in LAMMPS (80 atoms): 190 s on 4 vCPUs (AMD EPYC).", "r²SCAN relaxation, 6 runs (80 atoms): 26 to 100 s each on 16 vCPUs (AMD EPYC, Intel Xeon).", "r²SCAN single point, 6 runs (80 atoms): 7 to 19 s each on 16 vCPUs (Intel Xeon).", "HSE06 single point, 6 runs (80 atoms): 23 to 45 s each on 16 vCPUs (Intel Xeon)."]}